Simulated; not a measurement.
{"material": "Cmcm HfGe₂(010) on R-3m AgScO₂(0001)", "family": "metals on semiconductors and insulators", "design": {"substrate": "AgScO2", "film": "HfGe2", "fit": 1}, "method": "One abrupt interface between two stoichiometric slabs in vacuum, at 0 K, with the film strained to the substrate. Indices are on the axes of each space group's standard setting. Each crystal was relaxed beforehand in r²SCAN+rVV10 in VASP. The learned potential PET-MAD ranked its faces and endings, and with D3 chose the arrangement, and but for magnetic metals and some other magnets set the film's thinning and inner displacements and each slab's far face, which DFT holds as they are. r²SCAN+rVV10 in our DFT code (PAW, 480 eV, dipole correction) relaxed up to 6 Å on each side of the interface, and the same atoms of each slab alone, for up to three pairs of endings. The values are those of the pair with the highest work of separation less the cost of its two cuts, which is the potential's less what the bare slabs gain in DFT. Band edges are those of the unstrained bulk crystals in HSE06, plus any spin–orbit shift from r²SCAN in VASP, lined up by the atoms' potentials in each slab's middle, and followed to the interface along any field there.", "check_against_measurements": {"summary": "The barriers were compared with published measurements on 249 pairs, whatever face was measured and with a pair's two barriers related by its measured gap, and were 0.45 eV off for electrons and 0.53 for holes (root mean square), with the largest misses on wide gaps. Their differences between two substrates under one metal beat predicting none, though for electrons only narrowly without the gaps of over 5 eV, but those between two metals on one substrate didn't: they were 0.44 eV off against 0.38, though 70% of those measured at 0.2 eV or more had the right sign. The works were compared with those of 62 pairs, mostly from liquid drops on ceramics or glass and then raised by 28% (the median by which the solid metals' calculated surface energies exceed their liquids' measured surface tensions), and were 0.76 J/m² too high on average, most of all on nitrides, SiC and diamond, and their differences were worse than predicting none (1.04 against 0.54 J/m²). The dipole is unchecked. Where two metals' barriers were calculated to differ by 0.65 eV or more, the measured difference was typically a third of that, so a ranking of metals is the calculation's, and may not hold in real contacts. The 25 electron barriers that were calculated at 0.6 eV or less, with 1.5 eV or more for holes, were 0.5 eV too low on average. About a fifth of the library was added after this comparison: most of its magnets, ordered alloys and semimetals, every crystal of over 24 atoms, and those with Pr, Nd or a noble gas. Eleven electron barriers with those metals, seven of them Cr's, were then 0.77 eV off, or 0.43 without Cr on BN, which was 2.2 eV too low. Three more were stopped unfinished.", "properties": {"electron barrier": {"bar": "missed, with an error in a change of substrate of 0.63 eV, against a bar of 0.40 and 1.31 for predicting no change", "least_change_taken_as_resolved": "0.65 eV"}, "hole barrier": {"bar": "missed, with an error in a change of substrate of 0.80 eV, against a bar of 0.40 and 1.71 for predicting no change", "least_change_taken_as_resolved": "0.8 eV"}}, "failed": {"a barrier's change between two metals on one substrate": "an error of 0.44 eV, against a bar of 0.40 and 0.38 for predicting no change", "work of separation": "an error in a change of 1.04 J/m², against a bar of 0.45 and 0.54 for predicting no change"}}, "known_limit": "Against measurements of liquid metals on crystals with a gap, this method's works of separation did worse than predicting no change. They are those of ideal, clean faces, and can be many times the measured ones, above all on diamond, SiC and nitrides. Our DFT code often warns that a k-mesh, which is shifted off Γ, lacks the crystal's symmetry. For 107 bulk crystals with that warning, the HSE06 gaps were within 0.1 eV of VASP's. Its effect on the slabs is untested.", "warnings": ["Nothing tests how far the two crystals would react in time, or whether this interface could be grown. Other faces, endings or oxygen contents can give very different values."], "caution": "Some of these results are doubtful; see the notes after them.", "substrate": {"formula": "AgScO2", "space_group": "R-3m", "lattice_lengths_A": [3.199, 3.199, 18.572], "face": "(0001)", "cells_in_the_ending": 2, "outer_planes_before_relaxing": "Ag, O₂ at 2.1 Å", "on_the_relaxed_bare_face": "each element's outermost atom lies at a depth of 0.0 Å for Ag, 1.4 Å for O and 2.4 Å for Sc", "hse06_gap_eV": 3.52, "r2scan_rvv10_gap_without_spin_orbit_coupling_eV": 2.52, "spin_orbit_coupling_included": true, "bare_ionisation_energy_eV": 4.56, "bare_electron_affinity_eV": 1.03}, "film": {"formula": "HfGe2", "space_group": "Cmcm", "lattice_lengths_A": [3.78, 14.938, 3.733], "face": "(010)", "cells_in_the_ending": 1, "outer_planes_before_relaxing": "Ge₂, Hf at 2.2 Å, Ge at 2.9 Å", "on_the_relaxed_bare_face": "each element's outermost atom lies at a depth of 0.0 Å for Ge and 2.3 Å for Hf", "note": "The lattice lengths are the unstrained crystal's, and the bare levels the strained film's.", "bare_work_function_eV": 5.1}, "fit": "6 cells of HfGe₂(010) on 10 of AgScO₂(0001), with [20-1] along [5-1-40], in 88.6 Å² and 192 atoms; the film is strained by +4.4% and +0.3% in the plane and −1.8% along its normal", "values": {"electron_barrier_eV": 2.25, "hole_barrier_eV": 1.27, "work_of_separation_J_per_m2": 2.01, "shortest_distance_across_A": 1.8, "interface_dipole_eV": 1.81}, "standard_errors": {"work_of_separation_J_per_m2": 0.04, "electron_barrier_eV": 0.16, "hole_barrier_eV": 0.16, "interface_dipole_eV": 0.82, "shortest_distance_across_A": 0.37}, "definitions": {"electron_barrier_eV": "The substrate's conduction edge less the Fermi level.", "hole_barrier_eV": "The Fermi level less the substrate's valence edge.", "work_of_separation_J_per_m2": "The energy to part the interface into two relaxed slabs, with the film still strained.", "shortest_distance_across_A": "The shortest distance between an atom of the substrate and one of the film.", "interface_dipole_eV": "How far joining raises the film's levels against the substrate's, from where a common vacuum level puts them.", "standard_errors": "Rough allowances for tied endings, a field in a slab, charge in r²SCAN's bands or a semimetal's gap on the k-mesh. They aren't statistical, and leave out the method's own error."}, "search": ["the learned potential PET-MAD, with D3's dispersion, relaxed 32 placings of 2 pairs of endings, and has a work of separation of 1.73 J/m² for this one", "AgScO₂(0001) is made neutral by a partly filled outer plane, and ends, before relaxing and in 2 cells of its face, in Ag, O₂ at 2.1 Å", "HfGe₂ ends, before relaxing and in one cell of its face, in Ge₂, Hf at 2.2 Å, Ge at 2.9 Å"], "other_endings": ["in the same DFT with HfGe₂ ending in Hf, Ge at 0.7 Å, Ge at 2.5 Å, which ranks 0.04 J/m² behind: electron barrier 2.57 eV, hole barrier 0.95 eV, dipole +0.18 eV and work of separation 1.94 J/m², with a bare work function of 3.78 eV for HfGe₂ and Ge–Ag nearest across (its joined cell's furthest atom, of Ag, moved 2.16 Å; less sure, for states deep in a bare slab's gap, a rearranged joined cell and a rearranged bare slab)", "another pair of endings ties with the first, in this ranking or in the potential's alone, so its values could have come first"], "bonding": "shortest distance across 1.80 Å (Ge–O, the film's atom first); contacts within 1.17 times their covalent radii and 0.7 Å of both atoms' shortest: Ge–O 1.1 per nm² at 1.80 Å, Ge–Ag 20.3 per nm² at 2.48–3.00 Å", "structure": {"cell_A": [[-1.6, -8.312, 0.0], [9.598, -5.541, 0.0], [0.0, 0.0, 44.8]], "symbols": "Ag O O Sc Sc O O Ag Ag O O Sc Sc O O Ag Ag O O Sc Sc O O Ag Ag O O Sc Sc O O Ag Ag O O Sc Sc O O Ag Ag O O Sc Sc O O Ag Ag O O Sc Sc O O Ag Ag O O Sc Sc O O Ag Ag O O Sc Sc O O Ag Ag O O Sc Sc O O Ag Ag O O Sc Sc O O Ag Ag O O Sc Sc O O Ag Ag O O Sc Sc O O Ag Ag O O Sc Sc O O Ag Ag O O Sc Sc O O Ag Hf Ge Ge Hf Ge Ge Hf Ge Ge Hf Ge Ge Hf Ge Ge Hf Ge Ge Hf Ge Ge Hf Ge Ge Hf Ge Ge Hf Ge Ge Hf Ge Ge Hf Ge Ge Hf Ge Ge Hf Ge Ge Hf Ge Ge Hf Ge Ge Hf Ge Ge Hf Ge Ge Hf Ge Ge Hf Ge Ge Hf Ge Ge Hf Ge Ge Hf Ge Ge Hf Ge Ge", "substrate_atoms": 120, "positions_from_the_learned_potential_A": [[3.3, -3.63, 6.63], [4.79, -2.77, 8.1], [4.81, -8.3, 8.02], [4.78, -10.16, 9.04], [1.62, -10.14, 9.16], [3.17, -3.71, 10.13], [3.22, -9.22, 10.12], [3.2, -9.24, 12.18], [3.2, -3.69, 12.18], [3.2, -9.24, 14.24], [3.2, -3.69, 14.24], [4.8, -8.31, 15.27], [4.8, -2.77, 15.27], [1.6, -10.16, 16.3], [4.8, -10.16, 16.3], [4.8, -10.16, 18.37], [3.2, -1.85, 18.37], [4.82, -10.16, 20.41], [1.59, -10.14, 20.42], [3.22, -3.68, 21.4], [3.2, -9.23, 21.4], [3.23, -11.08, 22.41], [1.62, -2.82, 22.46], [4.47, -10.85, 24.15], [0.1, -9.17, 6.63], [1.59, -8.31, 8.1], [3.21, -5.53, 8.02], [3.18, -7.39, 9.04], [0.02, -7.37, 9.16], [1.57, -0.94, 10.13], [1.62, -6.45, 10.12], [1.6, -6.47, 12.18], [1.6, -0.92, 12.18], [1.6, -6.47, 14.24], [1.6, -0.92, 14.24], [3.2, -5.54, 15.27], [1.6, -8.31, 15.27], [0.0, -7.39, 16.3], [3.2, -7.39, 16.3], [3.2, -7.39, 18.37], [0.0, -7.39, 18.37], [3.2, -7.36, 20.41], [0.01, -7.4, 20.44], [0.0, -9.22, 21.59], [1.58, -6.45, 21.45], [1.67, -8.29, 22.48], [9.59, -5.54, 22.44], [3.07, -7.56, 24.1], [8.1, -11.94, 6.63], [-0.01, -5.54, 8.1], [1.61, -2.76, 8.02], [1.58, -4.62, 9.04], [8.02, -10.14, 9.16], [7.97, -12.02, 10.13], [0.02, -3.68, 10.12], [0.0, -3.69, 12.18], [8.0, -12.01, 12.18], [-0.0, -3.69, 14.24], [8.0, -12.01, 14.24], [1.6, -2.77, 15.27], [0.0, -5.54, 15.27], [8.0, -10.16, 16.3], [1.6, -4.62, 16.3], [1.6, -4.62, 18.37], [8.0, -10.16, 18.37], [1.6, -4.62, 20.41], [7.98, -10.16, 20.43], [8.02, -12.05, 21.49], [-0.0, -3.69, 21.42], [-0.01, -5.5, 22.49], [6.38, -11.06, 22.53], [1.94, -4.19, 24.13], [6.5, -9.17, 6.63], [7.99, -8.31, 8.1], [-1.59, -8.3, 8.02], [-0.02, -1.85, 9.04], [6.42, -7.37, 9.16], [6.37, -9.25, 10.13], [8.02, -6.45, 10.12], [8.0, -6.47, 12.18], [6.4, -9.24, 12.18], [8.0, -6.47, 14.24], [6.4, -9.24, 14.24], [0.0, -0.0, 15.27], [8.0, -8.31, 15.27], [6.4, -7.39, 16.3], [0.0, -1.85, 16.3], [0.0, -1.85, 18.37], [6.4, -7.39, 18.37], [0.04, -1.85, 20.43], [6.4, -7.39, 20.42], [6.39, -9.22, 21.44], [8.06, -6.45, 21.42], [7.97, -8.32, 22.52], [4.78, -8.29, 22.5], [7.99, -10.29, 24.08], [4.9, -6.4, 6.63], [6.39, -5.54, 8.1], [6.41, -11.07, 8.02], [7.98, -4.62, 9.04], [4.82, -4.6, 9.16], [4.77, -6.48, 10.13], [4.82, -11.99, 10.12], [6.4, -3.69, 12.18], [4.8, -6.47, 12.18], [6.4, -3.69, 14.24], [4.8, -6.47, 14.24], [6.4, -11.08, 15.27], [6.4, -5.54, 15.27], [4.8, -4.62, 16.3], [6.4, -12.93, 16.3], [8.0, -4.62, 18.37], [4.8, -4.62, 18.37], [6.42, -12.92, 20.41], [4.81, -4.63, 20.41], [4.8, -6.46, 21.46], [6.42, -3.72, 21.4], [6.42, -5.56, 22.44], [3.18, -5.53, 22.51], [6.72, -6.95, 24.1], [3.02, -7.48, 37.98], [0.62, -6.1, 38.17], [2.48, -5.63, 36.02], [1.15, -7.94, 35.32], [0.62, -6.09, 33.21], [3.02, -7.48, 33.21], [2.49, -5.63, 31.07], [1.15, -7.94, 30.42], [1.96, -3.79, 28.61], [0.6, -6.1, 28.14], [1.08, -7.96, 25.9], [2.48, -5.71, 26.06], [4.08, -11.18, 37.98], [1.69, -9.79, 38.17], [3.55, -9.33, 36.02], [3.82, -3.33, 35.32], [1.68, -9.79, 33.21], [4.08, -11.18, 33.21], [3.55, -9.33, 31.07], [3.82, -3.32, 30.42], [3.0, -7.48, 28.68], [1.69, -9.8, 28.09], [3.84, -3.36, 25.91], [3.56, -9.33, 26.04], [6.75, -6.56, 37.98], [4.35, -5.17, 38.17], [6.22, -4.71, 36.02], [4.89, -7.02, 35.32], [4.35, -5.17, 33.21], [6.75, -6.56, 33.21], [6.22, -4.71, 31.07], [4.88, -7.02, 30.42], [4.09, -11.19, 28.61], [4.37, -5.18, 28.11], [4.86, -7.02, 25.99], [6.24, -4.72, 25.88], [7.82, -10.25, 37.98], [5.42, -8.87, 38.17], [7.28, -8.4, 36.02], [5.95, -10.72, 35.32], [5.42, -8.86, 33.21], [7.82, -10.25, 33.21], [7.29, -8.4, 31.07], [5.95, -10.71, 30.42], [6.76, -6.55, 28.62], [5.41, -8.85, 28.16], [6.04, -10.7, 26.07], [7.3, -8.44, 26.05], [-0.72, -8.4, 37.98], [6.49, -12.56, 38.17], [-1.25, -6.56, 36.02], [8.62, -6.1, 35.32], [6.48, -12.56, 33.21], [-0.71, -8.4, 33.21], [-1.25, -6.56, 31.07], [8.62, -6.09, 30.42], [7.82, -10.26, 28.69], [6.5, -12.58, 28.09], [8.71, -6.1, 25.81], [-1.19, -6.65, 25.89], [1.95, -3.79, 37.98], [-0.45, -2.4, 38.17], [1.42, -1.94, 36.02], [0.09, -4.25, 35.32], [-0.45, -2.4, 33.21], [1.95, -3.79, 33.21], [1.42, -1.94, 31.07], [0.09, -4.25, 30.42], [-0.71, -8.42, 28.57], [-0.45, -2.41, 28.12], [0.08, -4.25, 26.02], [1.39, -1.91, 25.86]], "relaxed_positions_A": [[3.3, -3.63, 6.63], [4.79, -2.77, 8.1], [4.81, -8.3, 8.02], [4.78, -10.16, 9.04], [1.62, -10.14, 9.16], [3.17, -3.71, 10.13], [3.22, -9.22, 10.12], [3.2, -9.24, 12.18], [3.2, -3.69, 12.18], [3.2, -9.24, 14.24], [3.2, -3.69, 14.24], [4.8, -8.31, 15.27], [4.8, -2.77, 15.27], [1.6, -10.16, 16.3], [4.8, -10.16, 16.3], [4.8, -10.16, 18.37], [3.2, -1.85, 18.37], [4.85, -10.2, 20.42], [1.62, -10.19, 20.44], [3.26, -3.73, 21.47], [3.24, -9.25, 21.43], [3.27, -11.11, 22.44], [1.65, -2.82, 22.49], [4.58, -10.63, 24.12], [0.1, -9.17, 6.63], [1.59, -8.31, 8.1], [3.21, -5.53, 8.02], [3.18, -7.39, 9.04], [0.02, -7.37, 9.16], [1.57, -0.94, 10.13], [1.62, -6.45, 10.12], [1.6, -6.47, 12.18], [1.6, -0.92, 12.18], [1.6, -6.47, 14.24], [1.6, -0.92, 14.24], [3.2, -5.54, 15.27], [1.6, -8.31, 15.27], [0.0, -7.39, 16.3], [3.2, -7.39, 16.3], [3.2, -7.39, 18.37], [0.0, -7.39, 18.37], [3.22, -7.39, 20.42], [-0.01, -7.44, 20.47], [0.11, -9.28, 21.53], [1.6, -6.48, 21.46], [1.68, -8.31, 22.49], [9.65, -5.59, 22.65], [2.99, -7.42, 24.16], [8.1, -11.94, 6.63], [-0.01, -5.54, 8.1], [1.61, -2.76, 8.02], [1.58, -4.62, 9.04], [8.02, -10.14, 9.16], [7.97, -12.02, 10.13], [0.02, -3.68, 10.12], [0.0, -3.69, 12.18], [8.0, -12.01, 12.18], [0.0, -3.69, 14.24], [8.0, -12.01, 14.24], [1.6, -2.77, 15.27], [0.0, -5.54, 15.27], [8.0, -10.16, 16.3], [1.6, -4.62, 16.3], [1.6, -4.62, 18.37], [8.0, -10.16, 18.37], [1.64, -4.63, 20.43], [8.01, -10.18, 20.44], [8.05, -11.97, 21.47], [0.04, -3.7, 21.44], [0.02, -5.51, 22.49], [6.42, -11.09, 22.55], [1.83, -4.17, 24.19], [6.5, -9.17, 6.63], [7.99, -8.31, 8.1], [-1.59, -8.3, 8.02], [-0.02, -1.85, 9.04], [6.42, -7.37, 9.16], [6.37, -9.25, 10.13], [8.02, -6.45, 10.12], [8.0, -6.47, 12.18], [6.4, -9.24, 12.18], [8.0, -6.47, 14.24], [6.4, -9.24, 14.24], [0.0, 0.0, 15.27], [8.0, -8.31, 15.27], [6.4, -7.39, 16.3], [0.0, -1.85, 16.3], [0.0, -1.85, 18.37], [6.4, -7.39, 18.37], [0.07, -1.83, 20.45], [6.41, -7.42, 20.42], [6.4, -9.24, 21.47], [8.0, -6.53, 21.36], [8.01, -8.34, 22.5], [4.8, -8.33, 22.49], [7.9, -10.12, 24.15], [4.9, -6.4, 6.63], [6.39, -5.54, 8.1], [6.41, -11.07, 8.02], [7.98, -4.62, 9.04], [4.82, -4.6, 9.16], [4.77, -6.48, 10.13], [4.82, -11.99, 10.12], [6.4, -3.69, 12.18], [4.8, -6.47, 12.18], [6.4, -3.69, 14.24], [4.8, -6.47, 14.24], [6.4, -11.08, 15.27], [6.4, -5.54, 15.27], [4.8, -4.62, 16.3], [6.4, -12.93, 16.3], [8.0, -4.62, 18.37], [4.8, -4.62, 18.37], [6.49, -12.96, 20.45], [4.84, -4.66, 20.43], [4.8, -6.49, 21.5], [6.44, -3.75, 21.42], [6.46, -5.59, 22.44], [3.19, -5.58, 22.53], [6.7, -6.68, 24.3], [2.9, -7.48, 38.11], [0.5, -6.09, 38.3], [2.36, -5.63, 36.15], [1.03, -7.94, 35.45], [0.5, -6.09, 33.34], [2.9, -7.48, 33.34], [2.37, -5.63, 31.2], [1.03, -7.94, 30.55], [1.85, -3.78, 28.72], [0.49, -6.09, 28.23], [0.98, -7.9, 25.95], [2.36, -5.67, 26.2], [3.96, -11.17, 38.11], [1.57, -9.79, 38.3], [3.43, -9.32, 36.15], [3.7, -3.32, 35.45], [1.57, -9.78, 33.34], [3.96, -11.17, 33.34], [3.43, -9.32, 31.2], [3.7, -3.32, 30.55], [2.86, -7.5, 28.74], [1.58, -9.8, 28.01], [3.8, -3.46, 25.92], [3.55, -9.3, 26.07], [6.63, -6.55, 38.11], [4.23, -5.17, 38.3], [6.1, -4.7, 36.15], [4.77, -7.02, 35.45], [4.23, -5.16, 33.34], [6.63, -6.55, 33.34], [6.1, -4.7, 31.2], [4.77, -7.01, 30.55], [3.94, -11.17, 28.7], [4.22, -5.2, 28.24], [4.78, -7.01, 26.13], [6.06, -4.66, 25.98], [7.7, -10.25, 38.11], [5.3, -8.86, 38.3], [7.16, -8.4, 36.15], [5.83, -10.71, 35.45], [5.3, -8.86, 33.34], [7.7, -10.25, 33.34], [7.17, -8.4, 31.2], [5.83, -10.71, 30.55], [6.68, -6.53, 28.63], [5.28, -8.83, 28.3], [5.95, -10.5, 26.18], [7.24, -8.27, 26.18], [-0.84, -8.4, 38.11], [6.37, -12.56, 38.3], [-1.37, -6.55, 36.15], [8.5, -6.09, 35.45], [6.36, -12.55, 33.34], [-0.83, -8.4, 33.34], [-1.37, -6.55, 31.2], [8.5, -6.09, 30.55], [7.69, -10.25, 28.78], [6.33, -12.48, 28.13], [9.24, -5.88, 24.38], [-1.36, -6.62, 25.93], [1.83, -3.78, 38.11], [-0.57, -2.4, 38.3], [1.3, -1.93, 36.15], [-0.03, -4.24, 35.45], [-0.57, -2.39, 33.34], [1.83, -3.78, 33.34], [1.3, -1.93, 31.2], [-0.03, -4.24, 30.55], [-0.88, -8.42, 28.5], [-0.54, -2.46, 28.23], [-0.03, -4.3, 26.12], [1.16, -1.91, 25.86]], "largest_force_eV_per_A": 0.055}, "notes_on_the_results": {"warnings": ["Alone, the slab of AgScO₂ has states deep in its gap, as a face that isn't fully reconstructed does. Its bare levels, the dipole and the work may therefore be far from a real surface's, and so may the line-up where the crystals hardly bond.", "The joined cell has rearranged, moving an atom of Ag in AgScO₂ by 2.3 Å and an atom of Ge in HfGe₂ by 1.8 Å, and another search could end elsewhere.", "The crystals have begun to react or mix, and the values include that. These atoms have lost at least half of their shortest bonds to their own crystal, and are bonded to the other: 1 Ge of HfGe₂ (from Hf to O).", "Alone, the slab of AgScO₂ has rearranged, moving an atom of Ag by 1.8 Å. Its bare levels are that slab's, and the work is measured against it."]}, "run_times": ["structure search with the learned potential PET-MAD and D3 (192 atoms): 435 s on 16 vCPUs (AMD EPYC).", "r²SCAN+rVV10 potentials and edges of a bulk crystal in our DFT code (4 atoms): 5 s on 16 vCPUs (AMD EPYC).", "HSE06 band edges of a bulk crystal in our DFT code (4 atoms): 9 s on 16 vCPUs (AMD EPYC).", "r²SCAN+rVV10 relaxation of a slab in our DFT code, 5 runs (72 to 192 atoms): 83 to 1,176 s each on 16 vCPUs (AMD EPYC, Intel Xeon).", "r²SCAN+rVV10 single point of a slab in our DFT code, 2 runs (192 atoms): 350 to 511 s each on 60 vCPUs (Intel Xeon).", "r²SCAN+rVV10 single point of a slab in our DFT code, 3 runs (72 to 120 atoms): 101 to 204 s each on 16 vCPUs (AMD EPYC, Intel Xeon)."]}